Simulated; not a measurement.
{"what": "One Ar atom of 75 eV hits bare monoclinic HfO₂(-111), along the normal, as an ion from a plasma would", "aimed_at": "point 1 of an evenly scattered sequence", "series": "Other records change one of the energy, the projectile, the angle, the aim and the surface.", "method": "Born–Oppenheimer dynamics on r²SCAN forces from plane-wave PAW DFT in VASP, at a cutoff of 400 eV, with the PAW files O_GW_new, Hf_sv_GW and Ar_GW, the Γ point, Gaussian smearing of 0.08 eV and no dipole correction. Our script moved the atoms by velocity Verlet, with a varying time step. The slab was relaxed in r²SCAN, to forces of 0.03 eV/Å, and starts at rest, with no thermal or zero-point motion. The Ar arrives as a neutral atom with 75 eV far from the surface, and stands for an ion that has been neutralised on its way in. The atoms at the slab's back are on weak springs, with friction and a mass of at least 16 daltons, so that they take up the shock as a deep solid would. Atoms over 4.6 Å to the side of the first contact have a weaker friction, which takes up what would have spread sideways, unless the projectile has touched them or they're off their sites. Spin-polarised states are tried as atoms come loose. They're also tried every 70 steps while a bond is broken. From 492 fs on, up to 32 more trials come every four steps while a recoil of B, C, N, O, S, Se, Mo or W that has been torn from its bonds has no moment, or has come back with a high spin (when a lower one is tried), and up to 20 of them every ten steps while a bond is broken and there's no spin. A torn recoil counts as loose. If a trial's state is lower, and the atom or group that gains the moment is loose, that gets the difference back as motion, having been pulled back by too high a state. Otherwise the difference is lost. Whatever comes clear of the slab is taken out of the cell, and its energy is corrected for the rest of its way by calculating it and the slab apart. The run ends 60 fs after the last atom had 1 eV or was on its way out, or at a limit of time or steps. It goes on for up to 510 fs after the hardest collision while a halogen, or a projectile heavier than He, is driven in and most of the energy is potential, since it may then rebound. If a bond has changed, an atom other than H is over 2 Å from its place, or the slab has gained or lost an atom, it's then relaxed with its back held, which is a sudden quench.", "surface": "The slab was cut from the bulk crystal, with 3 trilayers, of which the lowest is held. Its back is bare and relaxed. For this impact it was thickened by 3.2 Å of its crystal. The cell is Hf₄₈O₉₆, over 131 Å², and 12.0 Å thick. Here only 27 atoms count as its back, and the rest are free.", "known_errors": "This is one trajectory, and no yield or mean. The first collision changes smoothly with the aim and the energy, but what leaves and what damage stays can change wholly with a shift of a few tenths of an Å, as a real surface's vibrations would bring. The surface is undamaged, where one under a plasma is soon disordered. The electrons stay in their ground state, so an ion's neutralisation energy and any heating of the electrons are left out. Along the part of its path that lies no more than 1 Å outside the slab, Lindhard and Scharff's formula puts the projectile's loss to them at 6.1 eV (8% of its energy), which is only a rough guide for so slow an atom, and ignores the slab's gap, which should lessen it. The usual cells' sizes and frictions were tested with the learned potential NEP89 and a ZBL repulsion, on 780 impacts of Ar at 25 to 75 eV on 13 surfaces, against cells of about 800 to 1,500 atoms, which for the amorphous ones were wider but no deeper. The projectile's fate was the same in 97%, and the energy that it kept differed by a mean 0.4% of the impact's. Where either cell lost an atom off its top, both lost as many in about 70%. The counts of broken bonds differed by 28% of their mean. This sort of impact hasn't been checked against measurements.", "depths": "Depths count down from the host's top, which is the highest atom of its own elements in the slab at rest, outside any loose molecule, and are negative above that. Bonds are judged by distance.", "first_atoms_near_the_line_of_flight_in_r²SCAN": [{"atom": "O", "depth_Å": 1.17, "off_the_line_by_Å": 0.8, "bonded_to": "3 Hf", "its_shortest_bond_Å": 2.07, "Bader_charge_e": -1.32}, {"atom": "Hf", "depth_Å": 1.18, "off_the_line_by_Å": 1.59, "bonded_to": "6 O", "its_shortest_bond_Å": 2.0, "Bader_charge_e": 2.62}, {"atom": "O", "depth_Å": 3.14, "off_the_line_by_Å": 1.78, "bonded_to": "3 Hf", "its_shortest_bond_Å": 2.0, "Bader_charge_e": -1.28}, {"atom": "O", "depth_Å": 5.07, "off_the_line_by_Å": 0.73, "bonded_to": "4 Hf", "its_shortest_bond_Å": 2.14, "Bader_charge_e": -1.36}], "outcome_in_r²SCAN": "The Ar is still trapped at the end, and once relaxed lies 2.7 Å beneath the host's top, 2.57 Å from the nearest O. Knocked off the top: O. Once relaxed, atoms of the slab that have moved by over 1 Å: 2 Hf and 2 O (the deepest began 3.1 Å beneath the host's top), of which 1 took a like atom's place. The furthest move is 2.97 Å. Bonds between its remaining atoms that are broken: 8 Hf–O. New ones: 4 Hf–O (2.01 to 2.31 Å).", "the_trajectory_in_r²SCAN": {"fs": 555, "steps": 250, "the_projectile's_greatest_depth_Å": 3.47, "its_closest_approaches_Å": {"Hf": 1.59, "O": 1.37}, "falls_to_a_lower_electronic_state": ["0.33 eV at 67 fs"], "what_came_clear": [{"what": "O", "through": "the top", "clear_after_fs": 110, "from_depths_Å": [1.2], "kinetic_energy_far_away_eV": 3.0, "degrees_from_the_normal": 14, "cost_of_the_rest_of_its_way_when_taken_out_eV": 0.39}], "greatest_kinetic_energy_of_one_of_the_slab's_atoms_eV": {"O": {"in_the_trajectory": 18.34, "from_a_head-on_collision_of_two_free_atoms": 61.26}, "Hf": {"in_the_trajectory": 10.07, "from_a_head-on_collision_of_two_free_atoms": 44.83}}, "where_the_energy_is_at_the_end_eV": {"the_motion_of_all_that_left": 3.0, "the_motion_of_all_that_stayed": 11.4, "potential_energy": 29.03, "taken_up_by_friction": 32.05, "lost_in_changes_of_electronic_state": 0.32, "lost_by_the_total's_error": -0.8}, "some_steps": {"columns": ["fs", "the projectile's depth, Å", "its kinetic energy, eV", "its nearest atom, Å", "the slab's kinetic energy, eV", "the potential energy, eV"], "rows": [[0.7, -2.92, 75.03, "O 3.72", 0.0, -0.03], [4.1, -2.27, 75.05, "O 3.23", 0.0, -0.05], [7.5, -1.62, 74.89, "O 2.81", 0.0, 0.11], [10.9, -0.97, 73.57, "O 2.29", 0.01, 1.41], [14.4, -0.32, 66.6, "O 1.73", 0.36, 8.02], [18.3, 0.32, 47.35, "O 1.38", 4.93, 22.75], [23.0, 0.94, 30.69, "O 1.53", 18.45, 25.86], [28.3, 1.54, 31.4, "O 1.97", 23.92, 19.63], [47.3, 3.38, 5.29, "Hf 1.59", 32.78, 37.04], [59.5, 3.4, 8.16, "O 2.14", 34.76, 31.99], [151.5, 2.25, 2.37, "O 2.46", 21.75, 43.31], [333.3, 2.16, 0.16, "O 2.32", 18.84, 36.1], [543.5, 2.22, 0.29, "O 2.45", 11.71, 29.08]]}}, "the_hardest_collision": {"about": "The step with the greatest force on the projectile, before anything had left. Its potential energy counts from the slab at rest and the projectile far away, and is a single point in each method on r²SCAN's structures.", "fs": 47.3, "depth_Å": 3.38, "nearest_atom": "Hf", "distance_Å": 1.59, "r²SCAN_force_eV_per_Å": 62.1, "the_projectile's_kinetic_energy_eV": 5.29, "potential_energy_eV": {"r²SCAN": 37.04, "r²SCAN+rVV10": 36.71, "PBEsol": 35.0, "RPBE": 37.65}, "the_methods'_spread": "2.65 eV, which is 4% of the impact's energy", "potential_energy_in_tests_eV": {"r²SCAN with a cutoff of 600 eV": 36.95}}, "afterwards": {"about": "The slab was relaxed in r²SCAN to forces of 0.07 eV/Å, which can leave a few tenths of an eV of strain. The lasting energy is that of this slab, and of each atom or group that was taken out, relaxed and at rest, over the untouched slab's and the free projectile's. The other methods' are single points on r²SCAN's structures.", "lasting_energy_eV (negative is downhill)": {"r²SCAN": 14.79, "r²SCAN+rVV10": 14.93, "PBEsol": 14.77, "RPBE": 13.31}, "methods_on_its_sign": "they agree", "starting_places_with_no_like_atom_within_1_Å": "2 Hf and 2 O", "the_projectile's_place": "-0.91 -1.08 -2.68", "the_furthest_moves_of_over_1_Å": ["O from -1.24 -1.28 -3.14 to -0.25 -2.42 -0.59", "O from -0.06 -2.66 -0.96 to 1.53 -1.46 1.04", "Hf from -1.30 -0.92 -1.18 to 0.10 -0.50 0.25", "Hf from 1.85 -2.13 -1.48 to 1.62 -3.08 -0.21"]}, "starting_structure": {"about": "36 atoms at and beneath the first contact, relaxed in r²SCAN. All places are in Cartesian Å, with x and y from the aim, and z from the host's top. The line of flight crosses x = y = 0 at z = 2.00.", "cell": [[11.87, 0.0, 0.0], [-4.945, 11.033, 0.0], [0.0, 0.0, 26.0]], "r²SCAN_gap_on_these_k-points_eV": 4.42, "atoms": ["O 0.83 2.14 0.00", "O 0.17 -5.21 0.00", "O -2.49 -2.45 -0.44", "O 3.78 1.22 -0.44", "O -1.83 4.90 -0.44", "O -1.90 1.15 -0.56", "O 3.71 -2.53 -0.56", "Hf -0.69 3.01 -0.90", "Hf -1.35 -4.34 -0.90", "Hf 4.92 -0.66 -0.90", "O -0.06 -2.66 -0.96", "O 0.60 4.69 -0.96", "O 0.72 -0.34 -1.17", "Hf -1.30 -0.92 -1.18", "Hf 1.92 1.33 -1.43", "Hf -4.34 -2.35 -1.43", "Hf 1.85 -2.13 -1.48", "Hf -3.76 1.55 -1.48", "O -3.33 -0.46 -1.97", "O 2.93 3.22 -1.97", "O 2.27 -4.14 -1.97", "O 3.08 -0.56 -2.18", "O -2.53 3.12 -2.18", "O 0.24 2.26 -2.50", "O -1.24 -1.28 -3.14", "O 1.46 -2.20 -3.54", "O -4.14 1.48 -3.54", "O 2.26 1.37 -3.76", "Hf -2.99 -0.39 -4.08", "O -1.72 1.22 -4.22", "Hf 2.77 -0.61 -4.30", "Hf 0.22 1.81 -4.49", "O -0.90 3.64 -4.62", "Hf -0.30 -2.14 -4.77", "O 0.70 -0.19 -5.07", "O -1.97 -1.20 -5.65"]}, "run_times": ["r²SCAN relaxation in VASP (144 atoms): 2,528 s on 32 vCPUs (Intel Xeon).", "single points of a free atom or molecule in VASP, in several spin states (r²SCAN), 3 runs (1 atoms): 32 to 85 s each on 16 vCPUs (AMD EPYC, Intel Xeon).", "a leg of a r²SCAN trajectory in VASP, 11 runs (145 atoms): 6,535 to 18,615 s each on 32 vCPUs (AMD EPYC, Intel Xeon).", "single points in VASP (r²SCAN, r²SCAN+rVV10, PBEsol, RPBE), 3 runs (144 to 145 atoms): 575 to 884 s each on 32 vCPUs (AMD EPYC, Intel Xeon).", "single points of a free atom or molecule in VASP, in several spin states (r²SCAN, r²SCAN+rVV10, PBEsol, RPBE), 2 runs (1 atoms): 54 to 234 s each on 16 vCPUs (AMD EPYC).", "r²SCAN relaxation in VASP, after an impact (144 atoms): 10,925 s on 32 vCPUs (AMD EPYC).", "r²SCAN single point in VASP, with Bader's charges by critic2 (144 atoms): 340 s on 32 vCPUs (Intel Xeon).", "single point in VASP (r²SCAN), 2 runs (144 to 145 atoms): 375 to 555 s each on 32 vCPUs (AMD EPYC, Intel Xeon)."]}